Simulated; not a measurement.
{"formula": "Nb13In2", "space_group": "P-1", "property": "Bader charges", "method": {"name": "r²SCAN, with Bader's analysis of the density", "program": "our DFT code", "known_error": "In our tests on over 100 crystals, our DFT code's and VASP's mean charges of an element differed by 0.01 e in the median, and by about 0.3 e at most, in perchlorates, where our DFT code's match a calculation with all the electrons."}, "notes": ["Sites are numbered by element in the order of the structure's list, and are given only where an element's atoms differ by 0.05 e or more.", "A Bader charge is not an oxidation state: in a salt it's usually smaller, and in an alloy it also counts how the atoms share the space.", "Our own script averages the atoms' charges, and gives any maximum of the density on a bond between two like atoms of a non-metal or metalloid to those atoms.", "Electrons between the atoms, as in an electride, count as an atom's unless the density has a maximum there."], "values": {"mean_charges_e": {"Nb": 0.1, "In": -0.66}, "charges_of_unlike_sites_e": {"Nb1": 0.11, "Nb2": 0.11, "Nb3": 0.11, "Nb4": 0.09, "Nb5": 0.07, "Nb6": 0.09, "Nb7": 0.12}, "mean_basin_volumes_Å3": {"Nb": 18.0, "In": 21.2}}, "structure": {"cell": {"a": 7.171, "b": 7.238, "c": 7.27, "alpha": 118.53, "beta": 92.98, "gamma": 117.22}, "sites": [["Nb", "1a", 0, 0, 0], ["Nb", "2i", 0.0702, 0.1991, 0.4542], ["Nb", "2i", 0.1941, 0.5998, 0.4058], ["Nb", "2i", 0.2685, 0.8098, 0.8692], ["Nb", "2i", 0.3409, 0.009, 0.3372], ["Nb", "2i", 0.3987, 0.1778, 0.7807], ["Nb", "2i", 0.4706, 0.4045, 0.2648], ["In", "2i", 0.1405, 0.3973, 0.9274]], "relaxed_in": "r²SCAN", "starting_structure": "a guess, made by putting other elements into another crystal's structure, and relaxing or resizing it with learned potentials"}, "ground_state": {"method": "r²SCAN", "program": "our DFT code", "energy_above_hull_meV_per_atom": 21, "magnetic_order": "none"}, "run_times": {"this_property": ["Our DFT code, r²SCAN single point with Bader charges (15 atoms, 7×7×7 k-mesh): 41 s on 16 vCPUs (AMD EPYC)."]}}